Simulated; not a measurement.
{"formula": "MnZr3Se6", "space_group": "R-3", "property": "orbital make-up of the electronic states", "method": {"name": "r²SCAN, with Löwdin's projections of the states", "program": "our DFT code", "known_error": "In our tests on 61 crystals, our DFT code and VASP agreed within 0.05 eV on a centre and 1 point on a share nine times in ten, but another choice of orbitals often changes a share by 10 to 60% of itself, and typically moves a centre by 0.1 eV, or by 0.3 for an early metal's d and 0.7 for a metal's p."}, "notes": ["Our DFT code projects the states on free atoms' orbitals, made orthogonal by Löwdin's method, and our own script averages over energy, so counts and shares are approximate.", "A shell's centre is the mean energy of the middle 80% of its filled states, over all its element's atoms, and its marks are the means around their 10% and 90% points. Its count includes its share of the bonds, so a formally empty shell has one too.", "Energies are from the Fermi level, and states are counted down to −12 eV, or −17 for Zr 4d and Se 4p. A shell may have gaps between its marks, so its centre is a mean and needn't be a level. Weight in a distant band can pull a mark far out, and the centre too.", "Densities of states are of both spins, and are converged to about 5%, except beside narrow peaks and in dips. Those at the Fermi level are averaged over about 0.1 eV, so beside a steep edge they take in its tail.", "The rest of the states lies in shells that aren't named, such as most elements' outer s, or in no orbital, as between the atoms. Most metals' empty p shells aren't projected on, so their neighbours' counts and shares take in part of that weight.", "These states are calculated without spin–orbit coupling, which would split Se 4p.", "The remaining notes are on the crystal's structure and ground state.", "Without a U, r²SCAN can turn an insulating sulfide or selenide with moments into a metal, as r²SCAN did GaV₄S₈ in our tests, though most such metals had no gap in HSE06 either.", "r²SCAN can give a metal moments that are too large, or that the real one lacks, and can choose the wrong order."], "structure": {"cell": {"a": 6.52, "c": 19.052}, "sites": [["Mn", "3a", 0, 0, 0], ["Zr", "3b", 0, 0, 0.5], ["Zr", "6c", 0, 0, 0.1674], ["Se", "18f", 0.0001, 0.3319, 0.5855]], "relaxed_in": "r²SCAN", "starting_structure": "a guess, made by putting other elements into another crystal's structure, and relaxing or resizing it with learned potentials"}, "values": {"filled_shells": {"Mn 3d": {"electrons_per_atom": 5.4, "centre_eV": -3.62, "lower_mark_eV": -5.1, "upper_mark_eV": -1.6}, "Zr 4d": {"electrons_per_atom": 2.8, "centre_eV": null, "lower_mark_eV": null, "upper_mark_eV": -0.5}, "Se 4p": {"electrons_per_atom": 4.6, "centre_eV": -3.83, "lower_mark_eV": -5.5, "upper_mark_eV": -2.1}}, "states_at_the_fermi_level_per_eV_per_atom": 0.35, "mean_states_per_eV_per_atom_in_ranges_from_the_fermi_level": {"−1.5 to 0 eV": 0.18, "−0.3 to 0 eV": 0.31, "0 to 0.3 eV": 0.41, "0 to 1.5 eV": 0.59}, "shares_at_the_fermi_level_percent": {"Zr 4d": 72, "Se 4p": 16, "Mn 3d": 7, "the rest": 6}, "states_at_the_fermi_level_per_eV_per_atom_of_its_element": {"Mn 3d": 0.23, "Zr 4d": 0.82, "Se 4p": 0.092}}, "ground_state": {"method": "r²SCAN", "program": "our DFT code", "energy_above_hull_meV_per_atom": 0, "magnetic_order": "antiferromagnetic"}, "notes_on_the_results": {"notes": ["Part of Zr 4d lies far down, among the s bands, which pull its lower mark down to −9.4 eV, and can pull its centre too, which comes out at −3.61 eV, so neither is given as a value.", "Within 1.5 eV of the Fermi level the density of states, per eV and atom and averaged over about 0.1 eV, is highest (0.96) at the upper end of that range. Unaveraged, it is under 0.002, as in a gap or a very light band, from about −1.18 to −0.68 eV."]}, "run_times": {"this_property": ["Our DFT code, r²SCAN single point with density of states (20 atoms, 144 k-points, 792-point k-mesh for the density of states, spin-polarised): 3.8 min on 16 vCPUs (AMD EPYC)."]}}